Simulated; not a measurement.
{"formula": "GaSiS3", "space_group": "P-31m", "property": "orbital make-up of the electronic states", "method": {"name": "r²SCAN+rVV10, with Löwdin's projections of the states", "program": "our DFT code", "known_error": "In our tests on 61 crystals, our DFT code and VASP agreed within 0.05 eV on a centre and 1 point on a share nine times in ten, but another choice of orbitals often changes a share by 10 to 60% of itself, and typically moves a centre by 0.1 eV, or by 0.3 for an early metal's d and 0.7 for a metal's p."}, "notes": ["Our DFT code projects the states on free atoms' orbitals, made orthogonal by Löwdin's method, and our own script averages over energy, so counts and shares are approximate.", "A shell's centre is the mean energy of the middle 80% of its filled states, over all its element's atoms, and its marks are the means around their 10% and 90% points. Its count includes its share of the bonds, so a formally empty shell has one too.", "Energies are from the valence-band top, and states are counted down to −17 eV. A shell may have gaps between its marks, so its centre is a mean and needn't be a level. Weight in a distant band can pull a mark far out, and the centre too.", "The shares of the highest filled and the lowest empty state are means over any states that are degenerate with them. Those within 0.3 eV can differ, since a flatter band nearby can outweigh that state.", "The rest of the states lies in shells that aren't named, such as most elements' outer s, or in no orbital, as between the atoms.", "The remaining notes are on the crystal's structure and ground state.", "The gap in r²SCAN+rVV10 is typically 20 to 30% too narrow, by our tests."], "values": {"filled_shells": {"Ga 4s": {"electrons_per_atom": 1.0, "centre_eV": -6.95, "lower_mark_eV": -13.5, "upper_mark_eV": -3.3}, "Ga 4p": {"electrons_per_atom": 1.7, "centre_eV": null, "lower_mark_eV": null, "upper_mark_eV": -1.9}, "Si 3p": {"electrons_per_atom": 2.4, "centre_eV": null, "lower_mark_eV": null, "upper_mark_eV": -1.2}, "S 3p": {"electrons_per_atom": 4.5, "centre_eV": -2.88, "lower_mark_eV": -6.3, "upper_mark_eV": -0.9}}, "shares_within_0.3_eV_of_the_valence_band_top_percent": {"S 3p": 69, "Si 3p": 17, "Ga 4p": 2, "Ga 4s": 2, "the rest": 10}, "shares_within_0.3_eV_of_the_conduction_band_bottom_percent": {"Ga 4s": 43, "S 3p": 36, "Si 3p": 8, "Ga 4p": 1, "the rest": 13}, "shares_of_the_highest_filled_state_percent": {"S 3p": 69, "Si 3p": 16, "Ga 4p": 3, "Ga 4s": 1, "the rest": 12}, "shares_of_the_lowest_empty_state_percent": {"Ga 4s": 45, "S 3p": 33, "Si 3p": 9, "Ga 4p": 1, "the rest": 12}}, "structure": {"cell": {"a": 5.981, "c": 6.436}, "sites": [["Ga", "2c", "1/3", "2/3", 0], ["Si", "2e", 0, 0, 0.173], ["S", "6k", 0.3483, 0, 0.2448]], "relaxed_in": "r²SCAN+rVV10", "starting_structure": "a guess, made by putting other elements into a structure that a learned potential had relaxed, and scaling its cell"}, "ground_state": {"method": "r²SCAN+rVV10", "program": "our DFT code", "energy_above_hull_meV_per_atom": 107, "magnetic_order": "none"}, "notes_on_the_results": {"notes": ["Part of Ga 4p lies far down, among the s bands, which pull its lower mark down to −13.9 eV, and can pull its centre too, which comes out at −6.54 eV, so neither is given as a value.", "Part of Si 3p lies far down, among the s bands, which pull its lower mark down to −13.2 eV, and can pull its centre too, which comes out at −5.82 eV, so neither is given as a value."]}, "run_times": {"this_property": ["Our DFT code, r²SCAN+rVV10 single point with density of states (10 atoms, 100 k-points, 1,089-point k-mesh for the density of states): 10 s on 16 vCPUs (AMD EPYC)."]}}